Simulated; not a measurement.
{"material": "Fm-3m KCl(100) on P-3m1 Mg₃Sb₂(10-11)", "family": "junctions of semiconductors and insulators", "design": {"substrate": "Mg3Sb2", "film": "KCl", "fit": 1}, "method": "One abrupt interface between two stoichiometric slabs in vacuum, at 0 K, with the film strained to the substrate. Indices are on the axes of each space group's standard setting. Each crystal was relaxed beforehand in r²SCAN+rVV10 in VASP. The learned potential PET-MAD ranked its faces and endings, and with D3 chose the arrangement, and but for magnetic metals and some other magnets set the film's thinning and inner displacements and each slab's far face, which DFT holds as they are. r²SCAN+rVV10 in our DFT code (PAW, 480 eV, dipole correction) relaxed up to 6 Å on each side of the interface, and the same atoms of each slab alone, for up to three pairs of endings. The values are those of the pair with the highest work of separation less the cost of its two cuts, which is the potential's less what the bare slabs gain in DFT. Band edges are those of the unstrained bulk crystals in HSE06, plus any spin–orbit shift from r²SCAN in VASP, lined up by the atoms' potentials in each slab's middle, and followed to the interface along any field there.", "check_against_measurements": {"summary": "The valence offsets were compared with published measurements on 103 pairs, whatever face was measured, and the conduction offsets on 40, many of them derived from measured gaps. They were 0.91 and 0.93 eV off (root mean square). Half of the valence offsets were within 0.38 eV, but 19 missed by over 1 eV, and the worst by 3.9 eV. Sorted afterwards, those with a face that is said to be made neutral by a partly filled plane, or with a warning of a field, did no better than predicting no change, and those with a gap of over 6 eV were about 1.2 eV off. The work and the dipole are unchecked. About a fifth of the library was added after this comparison: most of its magnets, ordered alloys and semimetals, every crystal of over 24 atoms, and those with Pr, Nd or a noble gas.", "properties": {"valence offset": {"bar": "missed, with a mean error in a change of 0.92 eV, against a bar of 0.35 and 1.76 for predicting no change", "least_change_taken_as_resolved": "0.95 eV"}, "conduction offset": {"bar": "missed, with a mean error in a change of 0.70 eV, against a bar of 0.35 and 1.42 for predicting no change", "least_change_taken_as_resolved": "0.95 eV"}}}, "known_limit": "Our DFT code often warns that a k-mesh, which is shifted off Γ, lacks the crystal's symmetry. For 107 bulk crystals with that warning, the HSE06 gaps were within 0.1 eV of VASP's. Its effect on the slabs is untested.", "warnings": ["Nothing tests how far the two crystals would react in time, or whether this interface could be grown. Other faces, endings or oxygen contents can give very different values."], "substrate": {"formula": "Mg3Sb2", "space_group": "P-3m1", "lattice_lengths_A": [4.559, 4.559, 7.203], "face": "(10-11)", "cells_in_the_ending": 1, "outer_planes_before_relaxing": "Mg, Sb at 0.7 Å, Mg at 1.0 Å, Sb at 1.4 Å", "on_the_relaxed_bare_face": "each element's outermost atom lies at a depth of 0.0 Å for Mg and 0.4 Å for Sb", "hse06_gap_eV": 0.52, "r2scan_rvv10_gap_without_spin_orbit_coupling_eV": 0.54, "spin_orbit_coupling_included": true, "bare_ionisation_energy_eV": 3.74, "bare_electron_affinity_eV": 3.22}, "film": {"formula": "KCl", "space_group": "Fm-3m", "lattice_lengths_A": [6.24, 6.24, 6.24], "face": "(100)", "cells_in_the_ending": 1, "outer_planes_before_relaxing": "KCl, KCl at 3.1 Å", "on_the_relaxed_bare_face": "each element's outermost atom lies at a depth of 0.0 Å for Cl and 0.0 Å for K", "note": "The lattice lengths are the unstrained crystal's, and the bare levels the strained film's.", "hse06_gap_eV": 6.59, "r2scan_rvv10_gap_without_spin_orbit_coupling_eV": 5.81, "spin_orbit_coupling_included": false, "bare_ionisation_energy_eV": 7.09, "bare_electron_affinity_eV": 0.5}, "fit": "6 cells of KCl(100) on 3 of Mg₃Sb₂(10-11), with [01-1] along [2-1-1-3], in 112.3 Å² and 177 atoms; the film is strained by +0.8% and −4.6% in the plane and +0.7% along its normal", "values": {"valence_offset_eV": -4.5, "conduction_offset_eV": 1.58, "work_of_separation_J_per_m2": 0.44, "shortest_distance_across_A": 2.46, "interface_dipole_eV": -1.15, "alignment": "straddling (type I), with the lower conduction edge in Mg₃Sb₂ and the higher valence edge in Mg₃Sb₂"}, "standard_errors": {}, "definitions": {"valence_offset_eV": "The film's valence edge less the substrate's.", "conduction_offset_eV": "The film's conduction edge less the substrate's.", "work_of_separation_J_per_m2": "The energy to part the interface into two relaxed slabs, with the film still strained.", "shortest_distance_across_A": "The shortest distance between an atom of the substrate and one of the film.", "interface_dipole_eV": "How far joining raises the film's levels against the substrate's, from where a common vacuum level puts them."}, "search": ["the learned potential PET-MAD, with D3's dispersion, relaxed 32 placings, and has a work of separation of 0.50 J/m² for this one", "Mg₃Sb₂ ends, before relaxing and in one cell of its face, in Mg, Sb at 0.7 Å, Mg at 1.0 Å, Sb at 1.4 Å", "KCl ends, before relaxing and in one cell of its face, in KCl, KCl at 3.1 Å"], "other_endings": [], "bonding": "shortest distance across 2.46 Å (Cl–Mg, the film's atom first); contacts within 1.17 times their covalent radii and 0.7 Å of both atoms' shortest: Cl–Mg 2.7 per nm² at 2.46–2.53 Å, K–Sb 6.2 per nm² at 3.49–3.86 Å", "structure": {"cell_A": [[2.28, 8.214, 0.0], [-13.677, 0.0, 0.0], [0.0, 0.0, 56.0]], "symbols": "Mg Sb Mg Sb Mg Mg Sb Mg Sb Mg Mg Sb Mg Sb Mg Mg Sb Mg Sb Mg Mg Sb Mg Sb Mg Mg Sb Mg Sb Mg Mg Sb Mg Sb Mg Mg Sb Mg Sb Mg Mg Sb Mg Sb Mg Mg Sb Mg Sb Mg Mg Sb Mg Sb Mg Mg Sb Mg Sb Mg Mg Sb Mg Sb Mg Mg Sb Mg Sb Mg Mg Sb Mg Sb Mg Mg Sb Mg Sb Mg Mg Sb Mg Sb Mg Mg Sb Mg Sb Mg Mg Sb Mg Sb Mg Mg Sb Mg Sb Mg Mg Sb Mg Sb Mg K Cl K Cl K Cl K Cl K Cl K Cl K Cl K Cl K Cl K Cl K Cl K Cl K Cl K Cl K Cl K Cl K Cl K Cl K Cl K Cl K Cl K Cl K Cl K Cl K Cl K Cl K Cl K Cl K Cl K Cl K Cl K Cl K Cl K Cl K Cl K Cl", "substrate_atoms": 105, "positions_from_the_learned_potential_A": [[-9.12, 1.53, 7.55], [-6.84, 3.07, 7.91], [-9.12, 5.12, 8.6], [-6.84, 7.11, 8.56], [-6.84, 0.37, 9.39], [-6.84, 3.33, 10.75], [-9.12, 4.88, 11.47], [-6.83, 7.0, 11.68], [-6.84, 0.79, 12.18], [-9.12, 2.31, 12.85], [-9.12, 5.25, 14.24], [-6.84, 6.77, 14.91], [-6.84, 0.62, 15.27], [-9.12, 2.69, 15.64], [-6.84, 4.21, 16.31], [-6.84, 7.15, 17.7], [-6.84, 0.45, 18.37], [-9.12, 2.52, 18.74], [-6.84, 4.59, 19.1], [-9.12, 6.1, 19.77], [-6.84, 0.84, 21.16], [-9.12, 2.35, 21.83], [-6.84, 4.42, 22.2], [-9.12, 6.49, 22.56], [-6.84, 8.0, 23.24], [-9.12, 2.73, 24.62], [-6.83, 4.28, 25.26], [-9.13, 6.29, 25.8], [-9.09, 0.19, 25.98], [-6.81, 1.74, 26.69], [-6.8, 4.7, 28.06], [-9.1, 6.33, 28.81], [-9.08, 0.09, 28.84], [-6.82, 2.07, 29.48], [-8.91, 3.87, 30.21], [-4.56, 1.53, 7.55], [-2.28, 3.07, 7.91], [-4.56, 5.12, 8.6], [-2.28, 7.11, 8.56], [-2.28, 0.37, 9.39], [-2.28, 3.33, 10.75], [-4.56, 4.88, 11.47], [-2.28, 7.0, 11.68], [-2.28, 0.79, 12.18], [-4.56, 2.31, 12.85], [-4.56, 5.25, 14.24], [-2.28, 6.77, 14.91], [-2.28, 0.62, 15.27], [-4.56, 2.69, 15.64], [-2.28, 4.21, 16.31], [-2.28, 7.15, 17.7], [-2.28, 0.45, 18.37], [-4.56, 2.52, 18.74], [-2.28, 4.59, 19.1], [-4.56, 6.1, 19.77], [-2.28, 0.84, 21.16], [-4.56, 2.35, 21.83], [-2.28, 4.42, 22.2], [-4.56, 6.49, 22.56], [-2.28, 8.0, 23.24], [-4.56, 2.73, 24.62], [-2.29, 4.25, 25.27], [-4.57, 6.29, 25.84], [-4.57, 0.12, 25.99], [-2.29, 1.66, 26.6], [-2.33, 4.52, 28.08], [-4.53, 6.13, 28.98], [-2.29, 8.08, 28.86], [-2.32, 1.82, 29.39], [-4.5, 3.51, 30.18], [-0.0, 1.53, 7.55], [-11.4, 3.07, 7.91], [-0.0, 5.12, 8.6], [-11.4, 7.11, 8.56], [-11.4, 0.37, 9.39], [-11.4, 3.33, 10.75], [-0.0, 4.88, 11.47], [-11.39, 7.0, 11.68], [-11.4, 0.79, 12.18], [0.0, 2.31, 12.85], [-0.0, 5.25, 14.24], [-11.4, 6.77, 14.91], [-11.4, 0.62, 15.27], [-0.0, 2.69, 15.64], [-11.4, 4.21, 16.31], [-11.4, 7.15, 17.7], [-11.4, 0.45, 18.37], [0.0, 2.52, 18.74], [-11.4, 4.59, 19.1], [0.0, 6.1, 19.77], [-11.4, 0.84, 21.16], [0.0, 2.35, 21.83], [-11.4, 4.42, 22.2], [-0.0, 6.49, 22.56], [-11.4, 8.0, 23.24], [-0.0, 2.73, 24.62], [-11.4, 4.25, 25.32], [-0.01, 6.16, 25.94], [0.03, 0.17, 25.97], [-11.38, 1.71, 26.8], [-11.31, 4.6, 28.17], [-0.07, 5.89, 29.04], [1.99, 7.88, 28.73], [-11.09, 2.12, 29.61], [0.06, 3.14, 30.12], [0.02, 2.35, 48.43], [-9.85, 7.83, 48.45], [-9.85, 7.83, 45.32], [0.03, 2.36, 45.32], [0.02, 2.35, 42.18], [-9.85, 7.82, 42.18], [-9.85, 7.82, 39.04], [0.02, 2.35, 39.04], [0.02, 2.33, 35.92], [-9.86, 7.82, 35.75], [-9.76, 7.78, 32.33], [-0.11, 2.62, 32.57], [1.16, 6.46, 48.43], [-10.99, 3.72, 48.45], [-10.99, 3.72, 45.32], [1.17, 6.46, 45.32], [1.16, 6.46, 42.18], [-10.99, 3.72, 42.18], [-10.99, 3.72, 39.04], [1.16, 6.46, 39.04], [1.17, 6.46, 35.95], [-10.99, 3.69, 35.99], [-11.05, 3.61, 33.02], [1.31, 6.42, 32.9], [-4.15, 3.72, 48.43], [-2.63, 0.99, 48.45], [-2.63, 0.99, 45.32], [-4.15, 3.72, 45.32], [-4.15, 3.72, 42.18], [-2.63, 0.98, 42.18], [-2.63, 0.98, 39.04], [-4.15, 3.72, 39.04], [-4.14, 3.72, 35.93], [-2.65, 0.99, 35.85], [-2.56, 0.85, 32.75], [-4.2, 3.71, 32.61], [-3.02, 7.83, 48.43], [-1.5, 5.09, 48.45], [-1.49, 5.09, 45.32], [-3.01, 7.83, 45.32], [-3.01, 7.82, 42.18], [-1.49, 5.09, 42.18], [-1.49, 5.09, 39.04], [-3.01, 7.82, 39.04], [-3.02, 7.8, 35.94], [-1.49, 5.06, 35.79], [-1.5, 5.32, 32.62], [-2.99, 7.85, 32.83], [-8.33, 5.09, 48.43], [-6.81, 2.36, 48.45], [-6.81, 2.36, 45.32], [-8.33, 5.09, 45.32], [-8.33, 5.09, 42.18], [-6.81, 2.35, 42.18], [-6.81, 2.35, 39.04], [-8.33, 5.09, 39.04], [-8.35, 5.1, 35.92], [-6.82, 2.36, 35.96], [-6.81, 2.16, 32.96], [-8.37, 4.79, 32.47], [-9.47, 0.99, 48.43], [-5.67, 6.46, 48.45], [-5.67, 6.46, 45.32], [-9.47, 0.99, 45.32], [-9.47, 0.98, 42.18], [-5.67, 6.46, 42.18], [-5.67, 6.46, 39.04], [-9.47, 0.98, 39.04], [-9.47, 0.92, 36.01], [-5.67, 6.4, 35.77], [-5.68, 6.51, 32.54], [-9.48, 0.9, 33.0]], "relaxed_positions_A": [[-9.12, 1.53, 7.55], [-6.84, 3.07, 7.91], [-9.12, 5.12, 8.6], [-6.84, 7.11, 8.56], [-6.84, 0.37, 9.39], [-6.84, 3.33, 10.75], [-9.12, 4.88, 11.47], [-6.83, 7.0, 11.68], [-6.84, 0.79, 12.18], [-9.12, 2.31, 12.85], [-9.12, 5.25, 14.24], [-6.84, 6.77, 14.91], [-6.84, 0.62, 15.27], [-9.12, 2.69, 15.64], [-6.84, 4.21, 16.31], [-6.84, 7.15, 17.7], [-6.84, 0.45, 18.37], [-9.12, 2.52, 18.74], [-6.84, 4.59, 19.1], [-9.12, 6.1, 19.77], [-6.84, 0.84, 21.16], [-9.12, 2.35, 21.83], [-6.84, 4.42, 22.2], [-9.12, 6.49, 22.56], [-6.84, 8.0, 23.24], [-9.12, 2.73, 24.62], [-6.83, 4.26, 25.3], [-9.12, 6.28, 25.79], [-9.08, 0.19, 25.98], [-6.81, 1.73, 26.72], [-6.8, 4.72, 28.09], [-9.11, 6.32, 28.86], [-9.06, 0.08, 28.86], [-6.81, 2.08, 29.5], [-8.89, 3.86, 30.25], [-4.56, 1.53, 7.55], [-2.28, 3.07, 7.91], [-4.56, 5.12, 8.6], [-2.28, 7.11, 8.56], [-2.28, 0.37, 9.39], [-2.28, 3.33, 10.75], [-4.56, 4.88, 11.47], [-2.28, 7.0, 11.68], [-2.28, 0.79, 12.18], [-4.56, 2.31, 12.85], [-4.56, 5.25, 14.24], [-2.28, 6.77, 14.91], [-2.28, 0.62, 15.27], [-4.56, 2.69, 15.64], [-2.28, 4.21, 16.31], [-2.28, 7.15, 17.7], [-2.28, 0.45, 18.37], [-4.56, 2.52, 18.74], [-2.28, 4.59, 19.1], [-4.56, 6.1, 19.77], [-2.28, 0.84, 21.16], [-4.56, 2.35, 21.83], [-2.28, 4.42, 22.2], [-4.56, 6.49, 22.56], [-2.28, 8.0, 23.24], [-4.56, 2.73, 24.62], [-2.29, 4.23, 25.3], [-4.57, 6.28, 25.79], [-4.57, 0.12, 25.99], [-2.29, 1.64, 26.62], [-2.31, 4.52, 28.1], [-4.51, 6.11, 29.02], [-2.26, 8.04, 28.87], [-2.31, 1.81, 29.41], [-4.48, 3.48, 30.23], [-0.0, 1.53, 7.55], [-11.4, 3.07, 7.91], [-0.0, 5.12, 8.6], [-11.4, 7.11, 8.56], [-11.4, 0.37, 9.39], [-11.4, 3.33, 10.75], [-0.0, 4.88, 11.47], [-11.39, 7.0, 11.68], [-11.4, 0.79, 12.18], [0.0, 2.31, 12.85], [0.0, 5.25, 14.24], [-11.4, 6.77, 14.91], [-11.4, 0.62, 15.27], [0.0, 2.69, 15.64], [-11.4, 4.21, 16.31], [-11.4, 7.15, 17.7], [-11.4, 0.45, 18.37], [0.0, 2.52, 18.74], [-11.4, 4.59, 19.1], [0.0, 6.1, 19.77], [-11.4, 0.84, 21.16], [0.0, 2.35, 21.83], [-11.4, 4.42, 22.2], [0.0, 6.49, 22.56], [-11.4, 8.0, 23.24], [0.0, 2.73, 24.62], [-11.41, 4.23, 25.36], [-0.0, 6.17, 25.88], [0.04, 0.18, 25.98], [-11.37, 1.7, 26.83], [-11.31, 4.6, 28.2], [-0.06, 5.86, 29.09], [1.97, 7.87, 28.73], [-11.07, 2.11, 29.63], [0.07, 3.1, 30.16], [0.02, 2.34, 48.47], [-9.86, 7.82, 48.49], [-9.85, 7.82, 45.36], [0.03, 2.34, 45.36], [0.02, 2.33, 42.22], [-9.86, 7.81, 42.22], [-9.86, 7.81, 39.08], [0.02, 2.33, 39.08], [0.02, 2.32, 35.91], [-9.86, 7.82, 35.87], [-9.78, 7.78, 32.29], [-0.12, 2.59, 32.63], [1.16, 6.45, 48.47], [-11.0, 3.71, 48.49], [-10.99, 3.71, 45.36], [1.17, 6.45, 45.36], [1.16, 6.44, 42.22], [-11.0, 3.7, 42.22], [-11.0, 3.7, 39.08], [1.16, 6.44, 39.08], [1.16, 6.45, 35.99], [-10.99, 3.68, 36.03], [-11.06, 3.61, 33.03], [1.31, 6.42, 32.98], [-4.16, 3.71, 48.47], [-2.64, 0.97, 48.49], [-2.63, 0.97, 45.36], [-4.15, 3.71, 45.36], [-4.16, 3.7, 42.22], [-2.64, 0.96, 42.22], [-2.64, 0.96, 39.08], [-4.16, 3.7, 39.08], [-4.15, 3.7, 35.92], [-2.65, 0.98, 35.92], [-2.58, 0.83, 32.78], [-4.2, 3.69, 32.66], [-3.02, 7.81, 48.47], [-1.5, 5.08, 48.49], [-1.49, 5.08, 45.36], [-3.01, 7.82, 45.36], [-3.02, 7.81, 42.22], [-1.5, 5.07, 42.22], [-1.5, 5.07, 39.08], [-3.02, 7.81, 39.08], [-3.02, 7.79, 35.98], [-1.49, 5.06, 35.87], [-1.51, 5.31, 32.63], [-3.01, 7.82, 32.93], [-8.34, 5.08, 48.47], [-6.82, 2.34, 48.49], [-6.81, 2.34, 45.36], [-8.33, 5.08, 45.36], [-8.34, 5.07, 42.22], [-6.82, 2.33, 42.22], [-6.82, 2.33, 39.08], [-8.34, 5.07, 39.08], [-8.36, 5.1, 35.9], [-6.82, 2.36, 36.01], [-6.83, 2.14, 32.99], [-8.36, 4.77, 32.53], [-9.48, 0.97, 48.47], [-5.68, 6.45, 48.49], [-5.67, 6.45, 45.36], [-9.47, 0.97, 45.36], [-9.48, 0.96, 42.22], [-5.68, 6.44, 42.22], [-5.68, 6.44, 39.08], [-9.48, 0.96, 39.08], [-9.47, 0.91, 36.03], [-5.68, 6.39, 35.85], [-5.7, 6.49, 32.55], [-9.5, 0.87, 33.05]], "largest_force_eV_per_A": 0.026}, "run_times": ["structure search with the learned potential PET-MAD and D3 (177 atoms): 254 s on 16 vCPUs (AMD EPYC).", "r²SCAN+rVV10 potentials and edges of a bulk crystal in our DFT code, 2 runs (2 to 5 atoms): 8 to 9 s each on 16 vCPUs (AMD EPYC).", "HSE06 band edges of a bulk crystal in our DFT code, 2 runs (2 to 5 atoms): 7 to 8 s each on 16 vCPUs (AMD EPYC).", "r²SCAN+rVV10 relaxation of a slab in our DFT code, 3 runs (72 to 177 atoms): 72 to 1,064 s each on 16 vCPUs (AMD EPYC, Intel Xeon).", "r²SCAN+rVV10 single point of a slab in our DFT code, 3 runs (72 to 177 atoms): 35 to 496 s each on 16 vCPUs (AMD EPYC, Intel Xeon)."]}